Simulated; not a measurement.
{"formula": "Rb2LiCmI6", "space_group": "Fm-3m", "property": "altermagnetism and spin splitting", "method": {"name": "r²SCAN+rVV10", "program": "dft", "known_error": "Its classing of a given order agreed with a second analysis for all 137 antiferromagnets in our tests, so it is as sure as the calculated order and structure."}, "notes": ["These values belong to the calculated collinear order, which may well not be the real one, and another order would have others.", "The values leave out spin–orbit coupling.", "The remaining notes are on the crystal's structure and ground state.", "Nearly all the compounds of Cm from which the hull is built are copies of like elements' compounds, so a missing competing phase is likelier than usual.", "The gap of a halide in r²SCAN+rVV10 is typically 25 to 35% too narrow, by our tests.", "With spin–orbit coupling a gap in r²SCAN+rVV10 is usually too narrow, so it needn't be nearer the real one than the gap without.", "r²SCAN+rVV10 can choose the wrong magnetic order, or give one to a crystal that really has none."], "caution": "The crystal's structure or ground state is in some doubt; see the notes after the results.", "structure": {"cell": {"a": 11.891}, "sites": [["Rb", "8c", 0.25, 0.25, 0.25], ["Li", "4a", 0, 0, 0], ["Cm", "4b", 0.5, 0.5, 0.5], ["I", "24e", 0.2445, 0, 0]], "relaxed_in": "r²SCAN+rVV10", "starting_structure": "a guess, made by putting other elements into another crystal's structure, with its cell estimated from like compounds, by learned potentials and a fit to DFT's volumes"}, "values": {"is_altermagnet": false, "largest_spin_moment_within_a_sphere_μB": 6.8}, "ground_state": {"method": "r²SCAN+rVV10", "program": "dft", "energy_above_hull_meV_per_atom": 51, "magnetic_order": "antiferromagnetic", "kind_of_order_is_decided_in_this_method": false}, "notes_on_the_results": {"notes": ["In the calculated order, spins are opposed in 2/3 of the Cm–Cm pairs at 8.41 Å and in none at 11.89 Å. The real crystal's pattern can be another.", "It isn't an altermagnet, since a translation takes one spin's atoms to the other's, which makes the two spins' bands the same at every k-point. None of the orders that were searched is one.", "The remaining notes are on the crystal's structure and ground state.", "The magnetic order is undecided, since the lowest states are too close to rank with confidence. The spins lie 8.4 Å or more apart and hardly couple, so they would be paramagnetic at all but the lowest temperatures.", "The ground state's band edges weren't searched for again with spin–orbit coupling, so its gap with that may be too wide."]}}